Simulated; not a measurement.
{"material": "Fm-3m TbTe(100) on P-3m1 SnS₂(0001)", "family": "metals on semiconductors and insulators", "design": {"substrate": "SnS2", "film": "TbTe", "fit": 1}, "method": "One abrupt interface between two stoichiometric slabs in vacuum, at 0 K, with the film strained to the substrate. Indices are on the axes of each space group's standard setting. Each crystal was relaxed beforehand in r²SCAN+rVV10 in VASP. The learned potential PET-MAD ranked its faces and endings, and with D3 chose the arrangement, and but for magnetic metals and some other magnets set the film's thinning and inner displacements and each slab's far face, which DFT holds as they are. r²SCAN+rVV10 in our DFT code (PAW, 480 eV, dipole correction) relaxed up to 6 Å on each side of the interface, and the same atoms of each slab alone, for up to three pairs of endings. The values are those of the pair with the highest work of separation less the cost of its two cuts, which is the potential's less what the bare slabs gain in DFT. Band edges are those of the unstrained bulk crystals in HSE06, plus any spin–orbit shift from r²SCAN in VASP, lined up by the atoms' potentials in each slab's middle, and followed to the interface along any field there.", "check_against_measurements": {"summary": "The barriers were compared with published measurements on 249 pairs, whatever face was measured and with a pair's two barriers related by its measured gap, and were 0.45 eV off for electrons and 0.53 for holes (root mean square), with the largest misses on wide gaps. Their differences between two substrates under one metal beat predicting none, though for electrons only narrowly without the gaps of over 5 eV, but those between two metals on one substrate didn't: they were 0.44 eV off against 0.38, though 70% of those measured at 0.2 eV or more had the right sign. The works were compared with those of 62 pairs, mostly from liquid drops on ceramics or glass and then raised by 28% (the median by which the solid metals' calculated surface energies exceed their liquids' measured surface tensions), and were 0.76 J/m² too high on average, most of all on nitrides, SiC and diamond, and their differences were worse than predicting none (1.04 against 0.54 J/m²). The dipole is unchecked. Where two metals' barriers were calculated to differ by 0.65 eV or more, the measured difference was typically a third of that, so a ranking of metals is the calculation's, and may not hold in real contacts. The 25 electron barriers that were calculated at 0.6 eV or less, with 1.5 eV or more for holes, were 0.5 eV too low on average. About a fifth of the library was added after this comparison: most of its magnets, ordered alloys and semimetals, every crystal of over 24 atoms, and those with Pr, Nd or a noble gas. Eleven electron barriers with those metals, seven of them Cr's, were then 0.77 eV off, or 0.43 without Cr on BN, which was 2.2 eV too low. Three more were stopped unfinished.", "properties": {"electron barrier": {"bar": "missed, with an error in a change of substrate of 0.63 eV, against a bar of 0.40 and 1.31 for predicting no change", "least_change_taken_as_resolved": "0.65 eV"}, "hole barrier": {"bar": "missed, with an error in a change of substrate of 0.80 eV, against a bar of 0.40 and 1.71 for predicting no change", "least_change_taken_as_resolved": "0.8 eV"}}, "failed": {"a barrier's change between two metals on one substrate": "an error of 0.44 eV, against a bar of 0.40 and 0.38 for predicting no change", "work of separation": "an error in a change of 1.04 J/m², against a bar of 0.45 and 0.54 for predicting no change"}}, "known_limit": "Against measurements of liquid metals on crystals with a gap, this method's works of separation did worse than predicting no change. They are those of ideal, clean faces, and can be many times the measured ones, above all on diamond, SiC and nitrides. Where our DFT code holds a lanthanide's 4f shell in the core, it uses pslibrary's PAW files with an added f projector. That projector was set by agreement with VASP, so a repeat in VASP isn't wholly independent.", "warnings": ["The 4f electrons of Tb are held in the core, as for a trivalent atom, by pslibrary's PAW files with an added f projector that was set by agreement with VASP.", "Nothing tests how far the two crystals would react in time, or whether this interface could be grown. Other faces, endings or oxygen contents can give very different values."], "caution": "Some of these results are doubtful; see the notes after them.", "substrate": {"formula": "SnS2", "space_group": "P-3m1", "lattice_lengths_A": [3.664, 3.664, 5.928], "face": "(0001)", "cells_in_the_ending": 1, "outer_planes_before_relaxing": "S, Sn at 1.5 Å, S at 2.9 Å", "on_the_relaxed_bare_face": "each element's outermost atom lies at a depth of 0.0 Å for S and 1.5 Å for Sn", "hse06_gap_eV": 2.28, "r2scan_rvv10_gap_without_spin_orbit_coupling_eV": 1.69, "spin_orbit_coupling_included": true, "bare_ionisation_energy_eV": 7.31, "bare_electron_affinity_eV": 5.03}, "film": {"formula": "TbTe", "space_group": "Fm-3m", "lattice_lengths_A": [6.145, 6.145, 6.145], "face": "(100)", "cells_in_the_ending": 1, "outer_planes_before_relaxing": "TbTe, TbTe at 3.1 Å", "on_the_relaxed_bare_face": "each element's outermost atom lies at a depth of 0.0 Å for Te and 0.7 Å for Tb", "note": "The lattice lengths are the unstrained crystal's, and the bare levels the strained film's.", "bare_work_function_eV": 3.19}, "fit": "3 cells of TbTe(100) on 5 of SnS₂(0001), with [001] along [1-100], in 58.1 Å² and 84 atoms; the film is strained by +3.3% and −0.6% in the plane and −0.1% along its normal", "values": {"electron_barrier_eV": 0.29, "hole_barrier_eV": 1.99, "work_of_separation_J_per_m2": 1.72, "shortest_distance_across_A": 2.67, "interface_dipole_eV": -2.12}, "standard_errors": {}, "definitions": {"electron_barrier_eV": "The substrate's conduction edge less the Fermi level.", "hole_barrier_eV": "The Fermi level less the substrate's valence edge.", "work_of_separation_J_per_m2": "The energy to part the interface into two relaxed slabs, with the film still strained.", "shortest_distance_across_A": "The shortest distance between an atom of the substrate and one of the film.", "interface_dipole_eV": "How far joining raises the film's levels against the substrate's, from where a common vacuum level puts them."}, "search": ["the learned potential PET-MAD, with D3's dispersion, relaxed 32 placings, and has a work of separation of 1.64 J/m² for this one", "SnS₂ ends, before relaxing and in one cell of its face, in S, Sn at 1.5 Å, S at 2.9 Å", "TbTe ends, before relaxing and in one cell of its face, in TbTe, TbTe at 3.1 Å", "the potential has no spin, and was given Y in place of Tb"], "other_endings": [], "bonding": "shortest distance across 2.67 Å (Tb–S, the film's atom first); contacts within 1.17 times their covalent radii and 0.7 Å of both atoms' shortest: Tb–S 18.9 per nm² at 2.67–2.92 Å, Tb–Sn 3.4 per nm² at 3.10–3.11 Å", "structure": {"cell_A": [[0.0, 6.346, 0.0], [-9.16, -3.173, 0.0], [0.0, 0.0, 48.0]], "symbols": "S Sn S S Sn S S Sn S S Sn S S Sn S S Sn S S Sn S S Sn S S Sn S S Sn S S Sn S S Sn S S Sn S S Sn S S Sn S S Sn S S Sn S S Sn S S Sn S S Sn S Tb Te Tb Te Tb Te Tb Te Tb Te Tb Te Tb Te Tb Te Tb Te Tb Te Tb Te Tb Te", "substrate_atoms": 60, "positions_from_the_learned_potential_A": [[-5.49, 1.06, 7.19], [-7.33, 0.0, 8.65], [-7.33, 2.12, 10.12], [-5.5, 1.06, 13.11], [-7.33, 0.0, 14.58], [-7.33, 2.12, 16.04], [-5.5, 1.06, 19.04], [-7.33, 0.0, 20.51], [-7.33, 2.12, 21.97], [-5.57, 1.07, 24.82], [-7.31, -0.05, 26.34], [-6.68, 1.69, 28.12], [-1.83, 1.06, 7.19], [-3.66, 0.0, 8.65], [-3.66, 2.12, 10.12], [-1.83, 1.06, 13.11], [-3.66, 0.0, 14.58], [-3.66, 2.12, 16.04], [-1.83, 1.06, 19.04], [-3.66, 0.0, 20.51], [-3.66, 2.12, 21.97], [-1.82, 1.07, 24.97], [-3.74, 0.0, 26.24], [-3.51, 2.56, 28.21], [-3.66, 4.23, 7.19], [-5.49, 3.18, 8.65], [-5.5, -1.05, 10.12], [-3.66, 4.23, 13.11], [-5.5, 3.17, 14.58], [-5.5, -1.06, 16.04], [-3.66, 4.23, 19.04], [-5.5, 3.17, 20.51], [-5.5, -1.06, 21.97], [-3.65, 4.18, 24.93], [-5.5, 3.13, 26.35], [-6.13, -1.48, 28.12], [-7.33, -2.11, 7.19], [-9.16, -3.17, 8.65], [-0.0, 2.12, 10.12], [-7.33, -2.12, 13.11], [0.0, 0.0, 14.58], [0.0, 2.12, 16.04], [-7.33, -2.12, 19.04], [0.0, 0.0, 20.51], [0.0, 2.12, 21.97], [-7.24, -2.11, 24.82], [-9.07, 3.18, 26.24], [-0.14, 2.56, 28.21], [-9.16, 1.06, 7.19], [-1.83, 3.18, 8.65], [-1.83, 5.29, 10.12], [0.0, 4.23, 13.11], [-1.83, 3.17, 14.58], [-1.83, 5.29, 16.04], [0.0, 4.23, 19.04], [-1.83, 3.17, 20.51], [-1.83, 5.29, 21.97], [-0.0, 4.18, 24.92], [-1.82, 3.18, 26.42], [-1.83, 5.45, 28.37], [-7.93, 1.01, 40.23], [-7.93, -2.16, 40.81], [-7.92, -2.17, 37.7], [-7.92, 1.01, 37.32], [-7.93, 1.02, 34.15], [-7.91, -2.15, 34.48], [-8.52, 3.38, 29.24], [-8.09, 0.97, 31.26], [-4.88, 4.19, 40.23], [-4.88, 1.01, 40.81], [-4.86, 1.01, 37.7], [-4.86, 4.18, 37.32], [-4.86, 4.19, 34.15], [-4.87, 1.01, 34.48], [-4.29, 0.21, 29.24], [-4.72, 4.14, 31.26], [-1.82, 1.01, 40.23], [-1.82, 4.19, 40.81], [-1.81, 4.18, 37.7], [-1.81, 1.01, 37.32], [-1.81, 1.03, 34.26], [-1.81, 4.19, 34.51], [-1.82, 3.61, 30.25], [-1.82, 0.73, 31.32]], "relaxed_positions_A": [[-5.49, 1.06, 7.19], [-7.33, 0.0, 8.65], [-7.33, 2.12, 10.12], [-5.5, 1.06, 13.11], [-7.33, 0.0, 14.58], [-7.33, 2.12, 16.04], [-5.5, 1.06, 19.04], [-7.33, 0.0, 20.51], [-7.33, 2.12, 21.97], [-5.57, 1.06, 24.8], [-7.32, -0.06, 26.39], [-6.66, 1.64, 28.2], [-1.83, 1.06, 7.19], [-3.66, 0.0, 8.65], [-3.66, 2.12, 10.12], [-1.83, 1.06, 13.11], [-3.66, 0.0, 14.58], [-3.66, 2.12, 16.04], [-1.83, 1.06, 19.04], [-3.66, 0.0, 20.51], [-3.66, 2.12, 21.97], [-1.83, 1.09, 25.04], [-3.77, 0.01, 26.24], [-3.51, 2.57, 28.27], [-3.66, 4.23, 7.19], [-5.49, 3.18, 8.65], [-5.5, -1.05, 10.12], [-3.66, 4.23, 13.11], [-5.5, 3.17, 14.58], [-5.5, -1.06, 16.04], [-3.66, 4.23, 19.04], [-5.5, 3.17, 20.51], [-5.5, -1.06, 21.97], [-3.62, 4.2, 24.96], [-5.49, 3.11, 26.39], [-6.15, -1.53, 28.2], [-7.33, -2.11, 7.19], [-9.16, -3.17, 8.65], [-0.0, 2.12, 10.12], [-7.33, -2.12, 13.11], [0.0, 0.0, 14.58], [0.0, 2.12, 16.04], [-7.33, -2.12, 19.04], [0.0, 0.0, 20.51], [0.0, 2.12, 21.97], [-7.24, -2.11, 24.8], [-9.04, 3.19, 26.24], [-0.14, 2.57, 28.26], [-9.16, 1.06, 7.19], [-1.83, 3.18, 8.65], [-1.83, 5.29, 10.12], [0.0, 4.23, 13.11], [-1.83, 3.17, 14.58], [-1.83, 5.29, 16.04], [0.0, 4.23, 19.04], [-1.83, 3.17, 20.51], [-1.83, 5.29, 21.97], [-0.03, 4.2, 24.96], [-1.83, 3.23, 26.51], [-1.83, 5.48, 28.38], [-7.93, 1.0, 40.29], [-7.94, -2.17, 40.86], [-7.92, -2.18, 37.75], [-7.92, 1.0, 37.37], [-7.93, 1.02, 34.21], [-7.92, -2.16, 34.53], [-8.43, 3.4, 29.28], [-8.06, 0.94, 31.32], [-4.88, 4.17, 40.29], [-4.88, 1.0, 40.86], [-4.87, 0.99, 37.75], [-4.87, 4.17, 37.37], [-4.86, 4.19, 34.21], [-4.87, 1.01, 34.53], [-4.38, 0.23, 29.28], [-4.74, 4.12, 31.33], [-1.83, 1.0, 40.29], [-1.83, 4.17, 40.86], [-1.82, 4.17, 37.75], [-1.82, 1.0, 37.37], [-1.82, 1.01, 34.3], [-1.82, 4.17, 34.55], [-1.82, 3.64, 30.31], [-1.82, 0.72, 31.36]], "largest_force_eV_per_A": 0.028}, "notes_on_the_results": {"warnings": ["The joined cell has rearranged, moving an atom of Tb in TbTe by 2.3 Å, and another search could end elsewhere.", "The crystals have begun to react or mix, and the values include that. These atoms have lost at least half of their shortest bonds to their own crystal, and are bonded to the other: 2 Tb of TbTe (from Te to S)."]}, "run_times": ["structure search with the learned potential PET-MAD and D3 (84 atoms): 148 s on 16 vCPUs (AMD EPYC).", "r²SCAN+rVV10 potentials and edges of a bulk crystal in our DFT code (3 atoms): 4 s on 16 vCPUs (AMD EPYC).", "HSE06 band edges of a bulk crystal in our DFT code (3 atoms): 7 s on 16 vCPUs (Intel Xeon).", "r²SCAN+rVV10 relaxation of a slab in our DFT code, 3 runs (24 to 84 atoms): 26 to 140 s each on 16 vCPUs (AMD EPYC).", "r²SCAN+rVV10 single point of a slab in our DFT code, 3 runs (24 to 84 atoms): 18 to 362 s each on 16 vCPUs (AMD EPYC, Intel Xeon)."]}